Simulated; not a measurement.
{"series": "The slip by 1/2[1 -1 1] on (1 1 0) in B2 RuAl, by normal strain", "what_changes": "the normal strain", "about": "These values are gathered from the members' own records, and the series may have further members that aren't given here. A pair of members is compared in the methods that have both. The methods disagree on it if two put it in opposite orders, each by more than any stated margin, and it's otherwise too close to tell if one is within that margin. Signs are counted likewise. A percentage is null where the mean size is within the margin. Agreement between methods doesn't show that they're right.", "quantities": [{"quantity": "the highest energy on the straight path, in mJ/m²", "methods_and_checks": [{"for": ["−3% of normal strain", "+3% of normal strain"], "about": "r²SCAN relaxed a member in the DFT code, with plane waves and PAW, and any other functional is a single point on that structure, scaled to its own volume but for HSE06 and TASK. The strain lies along the normal, with the plane's lattice held. Every functional's energy is at r²SCAN's constant normal stress, and counts the work done against that, which is most of the strain's effect, so their agreement on it says little. The energy of slip hasn't been checked against measurements. The effect of strain or of carriers hasn't been checked against measurements."}, {"for": ["none"], "about": "r²SCAN relaxed a member in the DFT code, with plane waves and PAW, and any other functional is a single point on that structure, scaled to its own volume but for HSE06 and TASK. The energy of slip hasn't been checked against measurements."}], "members": [{"member": "−3% of normal strain", "note": "r²SCAN gave atoms moments of up to 0.18 μB, though the host isn't a magnet. It tends to overstate metals' magnetism.", "r2SCAN": 1357.0, "PBEsol": 1330.0, "RPBE": 1225.0, "LDA": 1373.0}, {"member": "none", "note": "r²SCAN gave atoms moments of up to 0.28 μB, though the host isn't a magnet. It tends to overstate metals' magnetism.", "r2SCAN": 1125.0, "PBEsol": 1110.0, "RPBE": 998.0, "LDA": 1151.0}, {"member": "+3% of normal strain", "note": "r²SCAN gave atoms moments of up to 0.36 μB, though the host isn't a magnet. It tends to overstate metals' magnetism.", "r2SCAN": 908.0, "PBEsol": 904.0, "RPBE": 784.0, "LDA": 945.0}], "agreement": {"margin": 5.0, "all methods": {"on_each_member's_sign": {"agree": 3, "disagree": 0}, "on_each_pair's_order": {"agree": 3, "disagree": 0}}, "PBEsol against r2SCAN": {"on_each_member's_sign": {"agree": 3, "disagree": 0}, "on_each_pair's_order": {"agree": 3, "disagree": 0}, "mean_difference": -15.3, "mean_absolute_difference_as_percent_of_the_mean_size": 1.4, "mean_absolute_difference_in_changes_between_members_as_percent_of_their_mean_size": 5.1}, "RPBE against r2SCAN": {"on_each_member's_sign": {"agree": 3, "disagree": 0}, "on_each_pair's_order": {"agree": 3, "disagree": 0}, "mean_difference": -128.0, "mean_absolute_difference_as_percent_of_the_mean_size": 11.3, "mean_absolute_difference_in_changes_between_members_as_percent_of_their_mean_size": 1.8}, "LDA against r2SCAN": {"on_each_member's_sign": {"agree": 3, "disagree": 0}, "on_each_pair's_order": {"agree": 3, "disagree": 0}, "mean_difference": 26.3, "mean_absolute_difference_as_percent_of_the_mean_size": 2.3, "mean_absolute_difference_in_changes_between_members_as_percent_of_their_mean_size": 4.7}}}, {"quantity": "the highest energy on the path that relaxes sideways, in mJ/m²", "methods_and_checks": [{"for": ["−3% of normal strain", "+3% of normal strain"], "about": "r²SCAN relaxed a member in the DFT code, with plane waves and PAW, and any other functional is a single point on that structure, scaled to its own volume but for HSE06 and TASK. The strain lies along the normal, with the plane's lattice held. Every functional's energy is at r²SCAN's constant normal stress, and counts the work done against that, which is most of the strain's effect, so their agreement on it says little. The energy of slip hasn't been checked against measurements. The effect of strain or of carriers hasn't been checked against measurements."}, {"for": ["none"], "about": "r²SCAN relaxed a member in the DFT code, with plane waves and PAW, and any other functional is a single point on that structure, scaled to its own volume but for HSE06 and TASK. The energy of slip hasn't been checked against measurements."}], "members": [{"member": "−3% of normal strain", "note": "r²SCAN gave atoms moments of up to 0.18 μB, though the host isn't a magnet. It tends to overstate metals' magnetism.", "r2SCAN": 1222.0, "PBEsol": 1206.0, "RPBE": 1105.0, "LDA": 1232.0}, {"member": "none", "note": "r²SCAN gave atoms moments of up to 0.28 μB, though the host isn't a magnet. It tends to overstate metals' magnetism.", "r2SCAN": 1005.0, "PBEsol": 1005.0, "RPBE": 894.0, "LDA": 1030.0}, {"member": "+3% of normal strain", "note": "r²SCAN gave atoms moments of up to 0.36 μB, though the host isn't a magnet. It tends to overstate metals' magnetism.", "r2SCAN": 800.0, "PBEsol": 816.0, "RPBE": 691.0, "LDA": 841.0}], "agreement": {"margin": 5.0, "all methods": {"on_each_member's_sign": {"agree": 3, "disagree": 0}, "on_each_pair's_order": {"agree": 3, "disagree": 0}}, "PBEsol against r2SCAN": {"on_each_member's_sign": {"agree": 3, "disagree": 0}, "on_each_pair's_order": {"agree": 3, "disagree": 0}, "mean_difference": 0.0, "mean_absolute_difference_as_percent_of_the_mean_size": 1.1, "mean_absolute_difference_in_changes_between_members_as_percent_of_their_mean_size": 7.6}, "RPBE against r2SCAN": {"on_each_member's_sign": {"agree": 3, "disagree": 0}, "on_each_pair's_order": {"agree": 3, "disagree": 0}, "mean_difference": -112.0, "mean_absolute_difference_as_percent_of_the_mean_size": 11.1, "mean_absolute_difference_in_changes_between_members_as_percent_of_their_mean_size": 1.9}, "LDA against r2SCAN": {"on_each_member's_sign": {"agree": 3, "disagree": 0}, "on_each_pair's_order": {"agree": 3, "disagree": 0}, "mean_difference": 25.3, "mean_absolute_difference_as_percent_of_the_mean_size": 2.5, "mean_absolute_difference_in_changes_between_members_as_percent_of_their_mean_size": 7.3}}}]}